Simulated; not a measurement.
{"series": "Selective deposition: HfCl₄ [hafnium tetrachloride] on a layer of SiMe(NMe₂)₃ [tris(dimethylamino)(methyl)silane] on each surface", "what_changes": "the surface", "about": "These values are gathered from the members' own records, and the series may have further members that aren't given here. A pair of members is compared in the methods that have both. The methods disagree on it if two put it in opposite orders, each by more than any stated margin, and it's otherwise too close to tell if one is within that margin. Signs are counted likewise. A percentage is null where the mean size is within the margin. Agreement between methods doesn't show that they're right.", "quantities": [{"quantity": "the whole precursor's adsorption energy on the full layer, in eV", "methods_and_checks": ["Plane-wave PAW DFT on slabs in the DFT code. Learned potentials proposed the structures, r²SCAN+rVV10 converged them, and any other method is a single point on those. Energies have no zero-point terms. Each member has the fastest of its searched reactions, by transition-state theory at 250 °C and 10 Pa, so the sort can change along the series. A product can fall back until its by-product leaves, or until a further step uses it up, which is assumed to take a second. An H atom that splits off an arriving molecule on a metal is assumed not to return. The layer is one packing in a small periodic cell, on an ideal slab, and a missing molecule repeats in every cell. A real layer has a range of gaps, and boundaries and dirt, and can spread aside to make room. A co-reactant can also change it, as by hydrolysing a silane's remaining ligands. So these numbers don't say whether a real film grows. No barrier in a layer has been checked against a measurement. Forty cases on layers were searched again, from another seed and with twice the effort. In r²SCAN+rVV10, 76 bound states moved by 0.06 eV on average (5% of the binding), and three were lower by 0.2 to 0.9 eV. 126 reactions' tops moved by 0.15 eV (13% of their mean distance from the gas's level): 12 were lower by 0.2 to 1.3 eV, and 14 higher by 0.2 to 1.0. So the fastest rate at 250 °C moved over a hundredfold on 17 of 75 faces. Both searches share their potentials and their rules for sites, and can miss the same path. These are calculated steps on ideal slabs, and no forecast of whether or where a film grows, even where the methods agree. A rule that we built on such steps called 22 of 50 published cases of selective deposition rightly (44%), where always saying “no selectivity” gets 25."], "members": [{"member": "amorphous SiO₂ with 4.1 OH per nm²", "r²SCAN+rVV10": -0.85, "rev-vdW-DF2": -0.62, "optB88-vdW": -0.9, "HSE06-D3(BJ)": -0.88, "ωB97M-V": -0.95}, {"member": "bare W(110)", "r²SCAN+rVV10": -0.48, "rev-vdW-DF2": -0.4, "optB88-vdW": -0.58}], "agreement": {"margin": 0.1, "all methods": {"on_each_member's_sign": {"agree": 2, "disagree": 0}, "on_each_pair's_order": {"agree": 1, "disagree": 0}}, "rev-vdW-DF2 against r²SCAN+rVV10": {"on_each_member's_sign": {"agree": 2, "disagree": 0}, "on_each_pair's_order": {"agree": 1, "disagree": 0}, "mean_difference": 0.155, "mean_absolute_difference_as_percent_of_the_mean_size": 23.3, "mean_absolute_difference_in_changes_between_members_as_percent_of_their_mean_size": 40.5}, "optB88-vdW against r²SCAN+rVV10": {"on_each_member's_sign": {"agree": 2, "disagree": 0}, "on_each_pair's_order": {"agree": 1, "disagree": 0}, "mean_difference": -0.075, "mean_absolute_difference_as_percent_of_the_mean_size": 11.3, "mean_absolute_difference_in_changes_between_members_as_percent_of_their_mean_size": 13.5}}}, {"quantity": "the energy of the fastest reaction's top on the full layer, from the reactants, in eV"}, {"quantity": "the whole precursor's adsorption energy on the layer with one molecule missing, in eV", "methods_and_checks": ["Plane-wave PAW DFT on slabs in the DFT code. Learned potentials proposed the structures, r²SCAN+rVV10 converged them, and any other method is a single point on those. Energies have no zero-point terms. Each member has the fastest of its searched reactions, by transition-state theory at 250 °C and 10 Pa, so the sort can change along the series. A product can fall back until its by-product leaves, or until a further step uses it up, which is assumed to take a second. An H atom that splits off an arriving molecule on a metal is assumed not to return. The layer is one packing in a small periodic cell, on an ideal slab, and a missing molecule repeats in every cell. A real layer has a range of gaps, and boundaries and dirt, and can spread aside to make room. A co-reactant can also change it, as by hydrolysing a silane's remaining ligands. So these numbers don't say whether a real film grows. No barrier in a layer has been checked against a measurement. Forty cases on layers were searched again, from another seed and with twice the effort. In r²SCAN+rVV10, 76 bound states moved by 0.06 eV on average (5% of the binding), and three were lower by 0.2 to 0.9 eV. 126 reactions' tops moved by 0.15 eV (13% of their mean distance from the gas's level): 12 were lower by 0.2 to 1.3 eV, and 14 higher by 0.2 to 1.0. So the fastest rate at 250 °C moved over a hundredfold on 17 of 75 faces. Both searches share their potentials and their rules for sites, and can miss the same path. These are calculated steps on ideal slabs, and no forecast of whether or where a film grows, even where the methods agree. A rule that we built on such steps called 22 of 50 published cases of selective deposition rightly (44%), where always saying “no selectivity” gets 25."], "members": [{"member": "amorphous SiO₂ with 4.1 OH per nm²", "r²SCAN+rVV10": -1.48, "rev-vdW-DF2": -1.19, "optB88-vdW": -1.46, "HSE06-D3(BJ)": -1.54, "ωB97M-V": -1.58}, {"member": "bare W(110)", "r²SCAN+rVV10": -3.25, "rev-vdW-DF2": -2.86, "optB88-vdW": -2.94}], "agreement": {"margin": 0.1, "all methods": {"on_each_member's_sign": {"agree": 2, "disagree": 0}, "on_each_pair's_order": {"agree": 1, "disagree": 0}}, "rev-vdW-DF2 against r²SCAN+rVV10": {"on_each_member's_sign": {"agree": 2, "disagree": 0}, "on_each_pair's_order": {"agree": 1, "disagree": 0}, "mean_difference": 0.34, "mean_absolute_difference_as_percent_of_the_mean_size": 14.4, "mean_absolute_difference_in_changes_between_members_as_percent_of_their_mean_size": 5.6}, "optB88-vdW against r²SCAN+rVV10": {"on_each_member's_sign": {"agree": 2, "disagree": 0}, "on_each_pair's_order": {"agree": 1, "disagree": 0}, "mean_difference": 0.165, "mean_absolute_difference_as_percent_of_the_mean_size": 7.0, "mean_absolute_difference_in_changes_between_members_as_percent_of_their_mean_size": 16.4}}}]}